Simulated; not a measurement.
{"material": "P4mm BaTiO₃(100) on C2/m Y₂Si₂O₇(110)", "family": "junctions of semiconductors and insulators", "design": {"substrate": "Y2Si2O7", "film": "BaTiO3", "fit": 1}, "method": "One abrupt interface between two stoichiometric slabs in vacuum, at 0 K, with the film strained to the substrate. The bulk runs that line the slabs up are on that build too, but HSE06's edges are from an earlier one, and keep the places that they have there against the middle of r²SCAN+rVV10's gap. Indices are on the axes of each space group's standard setting. Each crystal was relaxed beforehand in r²SCAN+rVV10 in VASP. The learned potential PET-MAD ranked its faces and endings, and with D3 chose the arrangement, and but for magnetic metals and some other magnets set the film's thinning and inner displacements and each slab's far face, which DFT at first holds as they are. On earlier builds of our DFT code (PAW, 480 eV, dipole correction), r²SCAN+rVV10 first relaxed up to 6 Å on each side of the interface, and the same atoms of each slab alone, for up to three pairs of endings. The reported pair is the one that then had the highest work of separation less the cost of its two cuts, which is the potential's less what the bare slabs gain in DFT. Our DFT code's own optimiser moved every atom of the film, in the joined cell and alone, and the substrate's outer layers in the joined cell. The bare substrate stayed as it was. Band edges are those of the unstrained bulk crystals in HSE06, plus any spin–orbit shift, lined up by the atoms' potentials in each slab's middle, and followed to the interface along any field there. The spin–orbit shifts of Y₂Si₂O₇ and BaTiO₃ are from r²SCAN in VASP.", "check_against_measurements": {"summary": "The valence offsets were compared with published measurements on 103 pairs, whatever face was measured, and the conduction offsets on 40, many of them derived from measured gaps. They were 0.91 and 0.93 eV off (root mean square). Half of the valence offsets were within 0.38 eV, but 19 missed by over 1 eV, and the worst by 3.9 eV. Sorted afterwards, those with a face that is said to be made neutral by a partly filled plane, or with a warning of a field, did no better than predicting no change, and those with a gap of over 6 eV were about 1.2 eV off. The work and the dipole are unchecked. About a fifth of the library was added after this comparison: most of its magnets, ordered alloys and semimetals, every crystal of over 24 atoms, and those with Pr, Nd or a noble gas.", "properties": {"valence offset": {"bar": "missed, with a mean error in a change of 0.92 eV, against a bar of 0.35 and 1.76 for predicting no change", "least_change_taken_as_resolved": "0.95 eV"}, "conduction offset": {"bar": "missed, with a mean error in a change of 0.70 eV, against a bar of 0.35 and 1.42 for predicting no change", "least_change_taken_as_resolved": "0.95 eV"}}}, "warnings": ["Nothing tests how far the two crystals would react in time, or whether this interface could be grown. Other faces, endings or oxygen contents can give very different values."], "caution": "Some of these results are doubtful; see the notes after them.", "substrate": {"formula": "Y2Si2O7", "space_group": "C2/m", "lattice_lengths_A": [6.876, 8.965, 4.718], "face": "(110)", "cells_in_the_ending": 1, "outer_planes_before_relaxing": "O₂, Y at 0.4 Å, Si at 0.9 Å, O at 1.6 Å", "on_the_relaxed_bare_face": "each element's outermost atom lies at a depth of 0.0 Å for O, 0.6 Å for Y and 0.9 Å for Si", "hse06_gap_eV": 6.62, "r2scan_rvv10_gap_without_spin_orbit_coupling_eV": 5.37, "spin_orbit_coupling_included": true, "bare_ionisation_energy_eV": 7.81, "bare_electron_affinity_eV": 1.19}, "film": {"formula": "BaTiO3", "space_group": "P4mm", "lattice_lengths_A": [3.976, 3.976, 4.038], "face": "(100)", "cells_in_the_ending": 1, "outer_planes_before_relaxing": "TiO₂, BaO at 2.0 Å", "on_the_relaxed_bare_face": "each element's outermost atom lies at a depth of 0.0 Å for O, 0.2 Å for Ti and 2.0 Å for Ba", "note": "The lattice lengths are the unstrained crystal's, and the bare levels the strained film's.", "hse06_gap_eV": 3.28, "r2scan_rvv10_gap_without_spin_orbit_coupling_eV": 2.21, "spin_orbit_coupling_included": true, "bare_ionisation_energy_eV": 7.42, "bare_electron_affinity_eV": 4.14}, "fit": "5 cells of BaTiO₃(100) on 3 of Y₂Si₂O₇(110), with [011] along [1-10], in 79.3 Å² and 257 atoms; the film is strained by +2.5% and −3.6% in the plane, and started at +1.6% along its normal", "values": {"valence_offset_eV": 0.72, "conduction_offset_eV": -2.61, "work_of_separation_J_per_m2": 1.45, "shortest_distance_across_A": 2.01, "interface_dipole_eV": 0.33, "alignment": "straddling (type I), with the lower conduction edge in BaTiO₃ and the higher valence edge in BaTiO₃"}, "standard_errors": {}, "definitions": {"valence_offset_eV": "The film's valence edge less the substrate's.", "conduction_offset_eV": "The film's conduction edge less the substrate's.", "work_of_separation_J_per_m2": "The energy to part the interface into two relaxed slabs, with the film still strained.", "shortest_distance_across_A": "The shortest distance between an atom of the substrate and one of the film.", "interface_dipole_eV": "How far joining raises the film's levels against the substrate's, from where a common vacuum level puts them."}, "search": ["the learned potential PET-MAD, with D3's dispersion, relaxed 32 placings of 2 pairs of endings, and has a work of separation of 1.49 J/m² for this one", "Y₂Si₂O₇ ends, before relaxing and in one cell of its face, in O₂, Y at 0.4 Å, Si at 0.9 Å, O at 1.6 Å", "BaTiO₃ ends, before relaxing and in one cell of its face, in TiO₂, BaO at 2.0 Å"], "other_endings": ["ranked 0.64 J/m² behind, while the films were nearly rigid, was the pair with BaTiO₃ ending in BaO, TiO₂ at 2.0 Å", "only the first pair of endings had its film freed, so the others' values aren't given"], "bonding": "shortest distance across 2.01 Å (Ti–O, the film's atom first); contacts within 1.17 times their covalent radii and 0.7 Å of both atoms' shortest: Ti–O 6.3 per nm² at 2.01–2.33 Å, O–Y 5.0 per nm² at 2.23–2.47 Å", "structure": {"cell_A": [[-0.699, 5.606, 0.0], [-14.153, 0.0, 0.0], [0.0, 0.0, 53.76]], "symbols": "O O Y Si O O O Si Y O O O O Y Si O O O Si Y O O O O Y Si O O O Si Y O O O O Y Si O O O Si Y O O O O Y Si O O O Si Y O O O O Y Si O O O Si Y O O O O Y Si O O O Si Y O O O O Y Si O O O Si Y O O O O Y Si O O O Si Y O O O O Y Si O O O Si Y O O O O Y Si O O O Si Y O O O O Y Si O O O Si Y O O Ba O Ti O O Ba O Ti O O Ba O Ti O O Ba O Ti O O Ba O Ti O O Ba O Ti O O Ba O Ti O O Ba O Ti O O Ba O Ti O O Ba O Ti O O Ba O Ti O O Ba O Ti O O Ba O Ti O O Ba O Ti O O Ba O Ti O O Ba O Ti O O Ba O Ti O O Ba O Ti O O Ba O Ti O O Ba O Ti O O Ba O Ti O O Ba O Ti O O Ba O Ti O O Ba O Ti O O Ba O Ti O O", "substrate_atoms": 132, "positions_from_the_learned_potential_A": [[-6.6, 0.4, 6.95], [-9.83, 2.73, 6.69], [-8.3, 4.12, 7.3], [-5.94, 1.7, 7.63], [-7.07, 2.68, 8.36], [-4.98, 1.18, 8.89], [-8.99, 4.53, 9.3], [-9.17, 0.11, 10.01], [-7.54, 3.09, 10.5], [-6.39, 5.03, 10.8], [-8.26, 1.02, 11.01], [-6.1, 2.36, 12.16], [-8.69, 4.02, 12.18], [-6.82, 0.29, 12.58], [-5.17, 3.36, 13.06], [-6.1, 4.51, 13.76], [-9.17, 2.48, 14.23], [-7.54, 0.45, 14.7], [-8.46, 1.6, 15.41], [-6.82, 4.67, 15.88], [-4.94, 0.94, 16.28], [-7.54, 2.6, 16.31], [-5.4, 3.93, 17.54], [-7.99, 5.58, 17.57], [-6.12, 1.85, 17.97], [-9.19, 4.93, 18.44], [-9.41, 0.46, 19.15], [-8.48, 4.04, 19.61], [-6.84, 2.02, 20.08], [-7.76, 3.16, 20.79], [-5.42, 0.63, 21.26], [-8.96, 2.51, 21.66], [-6.84, 4.16, 21.69], [-9.34, 5.52, 22.84], [-6.57, 1.53, 23.06], [-5.35, 3.38, 23.38], [-7.82, 0.86, 23.91], [-8.78, 2.0, 24.59], [-7.81, 5.45, 25.01], [-5.9, 3.64, 25.48], [-7.03, 4.6, 26.18], [-9.94, 2.66, 26.69], [-7.93, 3.53, 27.01], [-5.47, 0.07, 27.06], [-1.88, 0.4, 6.95], [-5.11, 2.73, 6.69], [-3.58, 4.12, 7.3], [-1.22, 1.7, 7.63], [-2.35, 2.68, 8.36], [-0.27, 1.18, 8.89], [-4.28, 4.53, 9.3], [-4.45, 0.11, 10.01], [-2.83, 3.09, 10.5], [-1.68, 5.03, 10.8], [-3.54, 1.02, 11.01], [-1.38, 2.36, 12.16], [-3.97, 4.02, 12.18], [-2.1, 0.29, 12.58], [-0.45, 3.36, 13.06], [-1.38, 4.51, 13.76], [-4.46, 2.48, 14.23], [-2.82, 0.45, 14.7], [-3.74, 1.6, 15.41], [-2.1, 4.67, 15.88], [-0.22, 0.94, 16.28], [-2.82, 2.6, 16.31], [-0.68, 3.93, 17.54], [-3.27, 5.58, 17.57], [-1.4, 1.85, 17.97], [-4.47, 4.93, 18.44], [-4.7, 0.46, 19.15], [-3.76, 4.04, 19.61], [-2.12, 2.02, 20.08], [-3.04, 3.16, 20.79], [-0.7, 0.63, 21.26], [-4.24, 2.51, 21.66], [-2.12, 4.16, 21.69], [-4.65, 5.49, 22.93], [-1.82, 1.53, 23.05], [-0.59, 3.44, 23.37], [-2.99, 0.79, 23.91], [-3.91, 1.9, 24.69], [-2.98, 5.37, 24.98], [-1.01, 3.68, 25.56], [-2.06, 4.76, 26.22], [-4.73, 2.22, 26.74], [-3.03, 3.79, 27.12], [-0.52, 0.35, 26.93], [-11.32, 0.4, 6.95], [-0.39, 2.73, 6.69], [-13.02, 4.12, 7.3], [-10.65, 1.7, 7.63], [-11.79, 2.68, 8.36], [-9.7, 1.18, 8.89], [-13.71, 4.53, 9.3], [-13.89, 0.11, 10.01], [-12.26, 3.09, 10.5], [-11.11, 5.03, 10.8], [-12.97, 1.02, 11.01], [-10.81, 2.36, 12.16], [-13.41, 4.02, 12.18], [-11.53, 0.29, 12.58], [-9.89, 3.36, 13.06], [-10.81, 4.51, 13.76], [-13.89, 2.48, 14.23], [-12.25, 0.45, 14.7], [-13.18, 1.6, 15.41], [-11.53, 4.67, 15.88], [-9.66, 0.94, 16.28], [-12.25, 2.6, 16.31], [-10.11, 3.93, 17.54], [-12.71, 5.58, 17.57], [-10.83, 1.85, 17.97], [-13.91, 4.93, 18.44], [-14.13, 0.46, 19.15], [-13.19, 4.04, 19.61], [-11.55, 2.02, 20.08], [-12.48, 3.16, 20.79], [-10.13, 0.63, 21.26], [-13.68, 2.51, 21.66], [-11.55, 4.16, 21.69], [-14.09, 5.49, 22.59], [-11.25, 1.49, 23.01], [-10.06, 3.45, 23.33], [-12.54, 0.76, 23.66], [-13.4, 1.87, 24.46], [-12.83, 5.0, 24.52], [-10.42, 4.46, 25.3], [-11.82, 5.12, 25.81], [-13.74, 2.32, 26.61], [-12.24, 3.97, 26.9], [-11.34, 1.03, 26.29], [-8.85, 4.97, 47.05], [-8.45, 2.24, 47.07], [-8.53, 2.14, 45.19], [-9.62, 0.61, 45.17], [-9.98, 3.39, 45.12], [-8.85, 4.99, 43.09], [-8.45, 2.24, 43.08], [-8.54, 2.15, 41.17], [-9.59, 0.63, 41.08], [-9.96, 3.41, 41.04], [-8.84, 5.0, 39.09], [-8.44, 2.25, 39.01], [-8.54, 2.15, 37.13], [-9.59, 0.63, 37.04], [-9.96, 3.41, 37.0], [-8.84, 5.0, 35.06], [-8.44, 2.25, 34.97], [-8.53, 2.19, 33.03], [-9.61, 0.73, 32.95], [-9.94, 3.51, 32.94], [-8.94, 5.13, 30.88], [-8.43, 2.36, 30.87], [-8.05, 2.51, 28.98], [-9.25, 1.36, 28.37], [-10.16, 3.83, 28.68], [-5.74, 2.73, 47.05], [-5.34, 0.0, 47.07], [-6.12, 5.5, 45.19], [-7.21, 3.97, 45.17], [-6.87, 1.15, 45.12], [-5.74, 2.75, 43.09], [-6.04, 5.6, 43.08], [-6.13, 5.51, 41.17], [-7.18, 4.0, 41.08], [-6.85, 1.17, 41.04], [-5.73, 2.76, 39.09], [-5.33, 0.01, 39.01], [-6.13, 5.51, 37.13], [-7.18, 4.0, 37.04], [-6.85, 1.17, 37.0], [-5.73, 2.76, 35.06], [-5.33, 0.01, 34.97], [-6.15, 5.55, 33.03], [-7.2, 4.07, 32.97], [-6.87, 1.24, 32.99], [-5.62, 2.86, 31.07], [-5.28, 0.22, 31.06], [-5.96, 5.57, 29.1], [-7.18, 4.29, 29.3], [-6.53, 1.58, 28.91], [-14.38, 3.85, 47.05], [-13.97, 1.12, 47.07], [-14.05, 1.02, 45.19], [-1.69, 5.09, 45.17], [-1.35, 2.27, 45.12], [-14.37, 3.87, 43.09], [-13.98, 1.12, 43.08], [-14.07, 1.03, 41.17], [-1.66, 5.12, 41.08], [-1.33, 2.29, 41.04], [-14.36, 3.88, 39.09], [-13.96, 1.13, 39.01], [-14.07, 1.03, 37.13], [-1.66, 5.12, 37.04], [-1.33, 2.29, 37.0], [-14.36, 3.88, 35.06], [-13.96, 1.13, 34.97], [-14.04, 0.97, 33.08], [-1.65, 5.09, 33.03], [-1.31, 2.27, 33.03], [-14.35, 3.76, 31.08], [-14.0, 1.08, 31.01], [-14.15, 0.78, 29.18], [-1.76, 4.96, 29.33], [-1.2, 2.28, 28.81], [-2.63, 0.49, 47.05], [-2.93, 3.37, 47.07], [-3.01, 3.26, 45.19], [-4.1, 1.73, 45.17], [-4.46, 4.52, 45.12], [-2.63, 0.51, 43.09], [-2.93, 3.36, 43.08], [-3.02, 3.27, 41.17], [-4.07, 1.75, 41.08], [-4.44, 4.53, 41.04], [-2.62, 0.52, 39.09], [-2.92, 3.37, 39.01], [-3.02, 3.27, 37.13], [-4.07, 1.75, 37.04], [-4.44, 4.53, 37.0], [-2.62, 0.52, 35.06], [-2.92, 3.37, 34.97], [-3.0, 3.25, 33.09], [-4.06, 1.77, 33.09], [-4.43, 4.53, 32.98], [-2.64, 0.5, 31.08], [-2.87, 3.22, 30.99], [-2.83, 3.28, 29.06], [-3.92, 1.78, 28.79], [-4.49, 4.51, 29.18], [-11.27, 1.61, 47.05], [-11.56, 4.49, 47.07], [-11.64, 4.38, 45.19], [-12.73, 2.85, 45.17], [-12.39, 0.03, 45.12], [-11.26, 1.63, 43.09], [-11.56, 4.48, 43.08], [-11.65, 4.39, 41.17], [-12.7, 2.87, 41.08], [-12.37, 0.05, 41.04], [-11.25, 1.64, 39.09], [-11.55, 4.49, 39.01], [-11.65, 4.39, 37.13], [-12.7, 2.87, 37.04], [-12.37, 0.05, 37.0], [-11.25, 1.64, 35.06], [-11.55, 4.49, 34.97], [-11.64, 4.34, 33.04], [-12.66, 2.83, 33.01], [-12.36, 0.03, 32.95], [-11.17, 1.58, 30.84], [-11.64, 4.37, 30.88], [-11.92, 4.14, 28.95], [-12.81, 2.56, 28.9], [-13.19, 5.55, 28.99]], "relaxed_positions_A": [[-6.6, 0.4, 6.95], [-9.83, 2.73, 6.69], [-8.3, 4.12, 7.3], [-5.94, 1.7, 7.63], [-7.07, 2.68, 8.36], [-4.98, 1.18, 8.89], [-8.99, 4.53, 9.3], [-9.17, 0.11, 10.01], [-7.54, 3.09, 10.5], [-6.39, 5.03, 10.8], [-8.26, 1.02, 11.01], [-6.1, 2.36, 12.16], [-8.69, 4.02, 12.18], [-6.82, 0.29, 12.58], [-5.17, 3.36, 13.06], [-6.1, 4.51, 13.76], [-9.17, 2.48, 14.23], [-7.54, 0.45, 14.7], [-8.46, 1.6, 15.41], [-6.82, 4.67, 15.88], [-4.94, 0.94, 16.28], [-7.54, 2.6, 16.31], [-5.4, 3.93, 17.54], [-7.99, 5.58, 17.57], [-6.12, 1.85, 17.97], [-9.19, 4.93, 18.44], [-9.41, 0.46, 19.15], [-8.48, 4.04, 19.61], [-6.84, 2.02, 20.08], [-7.76, 3.16, 20.79], [-5.42, 0.63, 21.26], [-8.96, 2.51, 21.66], [-6.84, 4.16, 21.69], [-9.35, 5.52, 22.86], [-6.57, 1.52, 23.1], [-5.36, 3.38, 23.36], [-7.82, 0.85, 23.92], [-8.78, 1.99, 24.62], [-7.82, 5.42, 25.03], [-5.87, 3.66, 25.51], [-7.02, 4.6, 26.19], [-9.94, 2.68, 26.66], [-7.9, 3.52, 27.05], [-5.51, 0.11, 27.09], [-1.88, 0.4, 6.95], [-5.11, 2.73, 6.69], [-3.58, 4.12, 7.3], [-1.22, 1.7, 7.63], [-2.35, 2.68, 8.36], [-0.27, 1.18, 8.89], [-4.28, 4.53, 9.3], [-4.45, 0.11, 10.01], [-2.83, 3.09, 10.5], [-1.68, 5.03, 10.8], [-3.54, 1.02, 11.01], [-1.38, 2.36, 12.16], [-3.97, 4.02, 12.18], [-2.1, 0.29, 12.58], [-0.45, 3.36, 13.06], [-1.38, 4.51, 13.76], [-4.46, 2.48, 14.23], [-2.82, 0.45, 14.7], [-3.74, 1.6, 15.41], [-2.1, 4.67, 15.88], [-0.22, 0.94, 16.28], [-2.82, 2.6, 16.31], [-0.68, 3.93, 17.54], [-3.27, 5.58, 17.57], [-1.4, 1.85, 17.97], [-4.47, 4.93, 18.44], [-4.7, 0.46, 19.15], [-3.76, 4.04, 19.61], [-2.12, 2.02, 20.08], [-3.04, 3.16, 20.79], [-0.7, 0.63, 21.26], [-4.24, 2.51, 21.66], [-2.12, 4.16, 21.69], [-4.65, 5.48, 22.94], [-1.81, 1.52, 23.06], [-0.61, 3.44, 23.36], [-2.98, 0.77, 23.9], [-3.88, 1.88, 24.69], [-2.95, 5.32, 24.97], [-0.96, 3.68, 25.59], [-2.04, 4.75, 26.22], [-4.66, 2.23, 26.7], [-3.01, 3.79, 27.15], [-0.56, 0.38, 26.96], [-11.32, 0.4, 6.95], [-0.39, 2.73, 6.69], [-13.02, 4.12, 7.3], [-10.65, 1.7, 7.63], [-11.79, 2.68, 8.36], [-9.7, 1.18, 8.89], [-13.71, 4.53, 9.3], [-13.89, 0.11, 10.01], [-12.26, 3.09, 10.5], [-11.11, 5.03, 10.8], [-12.97, 1.02, 11.01], [-10.81, 2.36, 12.16], [-13.41, 4.02, 12.18], [-11.53, 0.29, 12.58], [-9.89, 3.36, 13.06], [-10.81, 4.51, 13.76], [-13.89, 2.48, 14.23], [-12.25, 0.45, 14.7], [-13.18, 1.6, 15.41], [-11.53, 4.67, 15.88], [-9.66, 0.94, 16.28], [-12.25, 2.6, 16.31], [-10.11, 3.93, 17.54], [-12.71, 5.58, 17.57], [-10.83, 1.85, 17.97], [-13.91, 4.93, 18.44], [-14.13, 0.46, 19.15], [-13.19, 4.04, 19.61], [-11.55, 2.02, 20.08], [-12.48, 3.16, 20.79], [-10.13, 0.63, 21.26], [-13.68, 2.51, 21.66], [-11.55, 4.16, 21.69], [-14.08, 5.47, 22.56], [-11.24, 1.49, 23.01], [-10.07, 3.46, 23.31], [-12.53, 0.75, 23.62], [-13.41, 1.85, 24.42], [-12.83, 5.01, 24.52], [-10.43, 4.48, 25.31], [-11.83, 5.13, 25.81], [-13.65, 2.26, 26.54], [-12.26, 4.0, 26.9], [-11.37, 1.05, 26.3], [-8.84, 5.03, 47.0], [-8.48, 2.3, 47.04], [-8.55, 2.17, 45.08], [-9.65, 0.65, 45.13], [-10.01, 3.46, 45.1], [-8.86, 5.04, 43.04], [-8.48, 2.29, 43.13], [-8.56, 2.17, 41.0], [-9.63, 0.68, 41.07], [-10.0, 3.46, 41.08], [-8.86, 5.04, 39.03], [-8.48, 2.3, 39.12], [-8.56, 2.19, 36.94], [-9.62, 0.7, 37.03], [-9.99, 3.47, 37.05], [-8.88, 5.07, 34.97], [-8.49, 2.33, 35.06], [-8.55, 2.26, 32.87], [-9.62, 0.78, 32.92], [-9.96, 3.54, 32.96], [-9.01, 5.18, 30.81], [-8.48, 2.41, 30.94], [-8.06, 2.56, 28.96], [-9.29, 1.42, 28.39], [-10.21, 3.87, 28.67], [-5.8, 2.75, 47.01], [-5.35, 0.04, 47.04], [-6.14, 5.53, 45.1], [-7.22, 4.01, 45.13], [-6.89, 1.19, 45.11], [-5.76, 2.78, 43.06], [-6.05, 5.64, 43.11], [-6.15, 5.53, 41.03], [-7.22, 4.04, 41.08], [-6.89, 1.21, 41.11], [-5.76, 2.8, 39.05], [-5.37, 0.05, 39.11], [-6.16, 5.55, 37.0], [-7.23, 4.07, 37.05], [-6.89, 1.24, 37.08], [-5.76, 2.83, 35.04], [-5.39, 0.07, 35.09], [-6.16, 5.61, 32.98], [-7.23, 4.13, 32.97], [-6.9, 1.3, 33.05], [-5.63, 2.91, 31.08], [-5.29, 0.25, 31.12], [-5.97, 5.61, 29.09], [-7.17, 4.3, 29.35], [-6.64, 1.53, 29.05], [-14.39, 3.9, 47.02], [-13.98, 1.17, 47.05], [-14.07, 1.06, 45.18], [-1.7, 5.15, 45.14], [-1.35, 2.33, 45.09], [-14.38, 3.91, 43.08], [-13.99, 1.16, 43.05], [-14.07, 1.04, 41.13], [-1.69, 5.16, 41.08], [-1.36, 2.33, 41.05], [-14.38, 3.89, 39.08], [-13.98, 1.15, 39.03], [-14.07, 1.02, 37.12], [-1.68, 5.14, 37.07], [-1.36, 2.31, 37.04], [-14.37, 3.87, 35.09], [-13.96, 1.11, 35.02], [-14.06, 0.97, 33.12], [-1.68, 5.09, 33.07], [-1.35, 2.27, 33.08], [-14.39, 3.76, 31.11], [-14.01, 1.08, 31.04], [-14.19, 0.79, 29.2], [-1.78, 4.96, 29.35], [-1.33, 2.24, 28.98], [-2.69, 0.51, 47.02], [-2.93, 3.4, 47.05], [-3.03, 3.29, 45.16], [-4.11, 1.78, 45.14], [-4.46, 4.56, 45.1], [-2.65, 0.54, 43.07], [-2.94, 3.4, 43.06], [-3.04, 3.28, 41.12], [-4.1, 1.8, 41.08], [-4.47, 4.57, 41.08], [-2.65, 0.54, 39.08], [-2.94, 3.4, 39.05], [-3.04, 3.28, 37.11], [-4.11, 1.8, 37.07], [-4.48, 4.57, 37.07], [-2.64, 0.54, 35.08], [-2.93, 3.42, 35.07], [-3.02, 3.29, 33.14], [-4.1, 1.81, 33.14], [-4.47, 4.58, 33.07], [-2.64, 0.54, 31.11], [-2.94, 3.28, 31.07], [-2.87, 3.31, 29.11], [-4.03, 1.84, 28.82], [-4.5, 4.58, 29.21], [-11.24, 1.68, 47.01], [-11.59, 4.55, 47.05], [-11.65, 4.43, 45.16], [-12.75, 2.91, 45.14], [-12.41, 0.1, 45.09], [-11.26, 1.67, 43.06], [-11.6, 4.53, 43.05], [-11.66, 4.41, 41.12], [-12.73, 2.92, 41.07], [-12.4, 0.09, 41.04], [-11.26, 1.66, 39.05], [-11.58, 4.52, 39.02], [-11.66, 4.39, 37.1], [-12.72, 2.91, 37.04], [-12.39, 0.07, 37.02], [-11.25, 1.63, 35.01], [-11.58, 4.49, 34.96], [-11.69, 4.32, 33.03], [-12.7, 2.82, 33.03], [-12.39, 0.02, 32.97], [-11.25, 1.55, 30.82], [-11.68, 4.35, 30.9], [-11.98, 4.13, 28.94], [-12.88, 2.54, 28.87], [-13.22, 5.54, 29.02]], "largest_force_eV_per_A": 0.033}, "notes_on_the_results": {"warnings": ["The slab of BaTiO₃ carries a field, by which its levels are put 0.13 eV higher at the interface than in its middle. The values are less sure for that.", "In the slab of BaTiO₃, the elements' potentials have shifted from the bulk's by amounts that differ by 0.29 eV, and their mean places its edges.", "The joined cell has rearranged, moving an atom of O in Y₂Si₂O₇ by 1.7 Å, and another search could end elsewhere.", "The crystals have begun to react or mix, and the values include that. These atoms have lost at least half of their shortest bonds to their own crystal, and are bonded to the other: 1 O of BaTiO₃ (from Ti to Y).", "The film is thin, and has vacuum above it, so one under an electrode could keep more polarisation. Where the cell is wide enough, it may have lost its field by splitting into columns that are polarised in opposite directions, in a pattern that depends on the cell and can differ between the joined cell and the film alone. The comparison with measurements had nearly rigid films, and doesn't test a freed one.", "The pairs of endings were ranked with nearly rigid films, and another could come first if its film were freed too. The standard errors don't allow for that, or for a tie."]}, "run_times": ["structure search with the learned potential PET-MAD and D3 (257 atoms): 1,136 s on 16 vCPUs (AMD EPYC).", "r²SCAN+rVV10 potentials and edges of a bulk crystal in our DFT code, 2 runs (5 to 11 atoms): 6 to 7 s each on 16 vCPUs (AMD EPYC, Intel Xeon).", "HSE06 band edges of a bulk crystal in our DFT code, 2 runs (5 to 11 atoms): 8 to 14 s each on 16 vCPUs (AMD EPYC, Intel Xeon).", "r²SCAN+rVV10 relaxation of a slab in our DFT code, 3 runs (125 to 257 atoms): 806 to 24,052 s each on 16 vCPUs (AMD EPYC).", "r²SCAN+rVV10 single point of a slab in our DFT code, 2 runs (125 to 257 atoms): 616 to 7,518 s each on 16 vCPUs (Intel Xeon).", "r²SCAN+rVV10 relaxation of a slab in our DFT code, 3 runs (125 to 257 atoms): 102 to 1,801 s each on 16 vCPUs (AMD EPYC).", "r²SCAN+rVV10 single point of a slab in our DFT code, 3 runs (125 to 257 atoms): 61 to 593 s each on 16 vCPUs (AMD EPYC, Intel Xeon).", "r²SCAN+rVV10 single point of a slab in our DFT code, 2 runs (257 atoms): 389 to 524 s each on 32 vCPUs (Intel Xeon).", "r²SCAN+rVV10 single point of a slab in our DFT code (132 atoms): 172 s on 8 vCPUs (Intel Xeon).", "r²SCAN+rVV10 single point of a slab in our DFT code, 2 runs (125 atoms): 104 to 107 s each on 16 vCPUs (Intel Xeon).", "potentials and band edges of a bulk crystal in our DFT code, in r²SCAN+rVV10, 2 runs (5 to 11 atoms): 9 to 12 s each on 16 vCPUs (AMD EPYC, Intel Xeon).", "r²SCAN+rVV10 relaxation of a slab in our DFT code, by its own optimiser, 2 runs (125 to 257 atoms): 682 to 699 s each on 32 vCPUs (Intel Xeon).", "HSE06 band edges of Y₂Si₂O₇, at listed points and over the zone, in our DFT code (11 atoms): 20 s on 16 vCPUs (Intel Xeon).", "HSE06 band edges of BaTiO₃, at listed points and over the zone, in our DFT code (5 atoms): 11 s on 16 vCPUs (AMD EPYC)."]}